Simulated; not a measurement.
{"film": "amorphous In–Ga–Zn oxide (In:Ga:Zn = 2:1:3)", "defect": "an oxygen vacancy", "series": "Oxygen vacancies in amorphous In–Ga–Zn oxide (In:Ga:Zn = 2:1:3), from site to site", "method": "Plane-wave PAW DFT in our DFT code, at the one k-point (¼, ¼, ¼) and at the film's own fixed lattice. r²SCAN found the structures, with the middle of a smooth cutoff at 330 eV in the searches and then at 540 eV. HSE06, DD-PBE0 and HISS are single points at those structures, at 510 eV. DD-PBE0 has 1/ε∞ = 0.26 of exact exchange, by the film's calculated ε∞, and HISS is a double range-separated hybrid. An even number of electrons was relaxed without spin, and then tested for a lower magnetic state in r²SCAN, but in the hybrids only at saddles with a narrow gap. \"HSE06, relaxed\" is no single point, but has each structure converged again in HSE06. At each charge DFT relaxed starting structures about the site, and for a full shell that stayed there a learned potential proposed more. The lowest form at the site was taken, which needn't be the lowest in the cell. Where hops were searched, it then settled, step by step, into any lower minimum that it reaches with its electrons kept, either over less than 0.2 eV or, if that minimum is no hop away, by a way no higher than its lowest hop. Values are for the settled form unless they say otherwise. A vacancy lies at that O site of the perfect film which is left over when all O are matched to those by the least movement, so it can move while trapped electrons stay on some of the same metals. An ionised one often settles at another site, and its main level then includes that move. Annealing, which wasn't done, would let an ionised one find lower sites and the glass close up further about it, and so raise its levels. A hop moves an O or H by over 1.5 Å to another site, or changes what an H is bonded to. It keeps any trapped electrons at every minimum and saddle on its way, and in r²SCAN has a barrier back of at least 0.15 eV. Its barrier is r²SCAN's highest saddle over the start, with no zero-point energy or correction for images. Where it has several, those within 0.1 eV of that one were tested too, and some lower ones, as where its prefactor is large. Its rate adds the waiting time over any of them that lengthens the wait by a quarter or more in some method. An untested one may still be the slowest. A rate is along that one way, and counts no time in any minimum but the start. A hop's end may fall further. A single hop may be undone, so these aren't the activation energies of diffusion. Climbing-image nudged elastic bands (NEBs) ran towards the likeliest neighbouring minima. A saddle was sought at each hump, and any that converged was relaxed down both sides, until saddles, or NEBs with no hump, joined the two ends, or a few rounds had run. The lowest hops found are given, with each sort of end in turn. Rates are from harmonic transition-state theory with quantum modes and no thermal expansion, times Skodje and Truhlar's tunnelling factor for a parabolic barrier. A prefactor is one saddle's rate divided by exp(−barrier/kT), so it includes the zero-point energy, which the barrier leaves out. Every method's rate has r²SCAN's prefactor, in which any other mode within 15 cm⁻¹ of zero counts as 15. The modes are the whole cell's, at the lower cutoff. Structures and charges are r²SCAN's. In, Ga and Zn count as bonded to O within 2.65, 2.35 and 2.5 Å, and to H within 2.45, 2.2 and 2.25. A bond to O is broken or made if it passes that by 0.15 Å on both sides. Coordinates are in Å from the O, the vacant site, the H or the middle of two H.", "film's_making": "The film is modelled by 7 cubic, periodic and stoichiometric cells of 162 atoms, with no surface and no hydrogen of their own. A learned potential cooled each from a melt, at 10 K/ps from 1,900 to 700 K, at no pressure. 3 more of this film's cells were dropped for beginning to crystallise. r²SCAN relaxed the cells to zero pressure, though a cube keeps a shear stress of about 1 GPa, and aged them: it put a vacancy (neutral, and +2) or a proton at each O, or a hydride beside each metal atom, relaxed, undid that and relaxed again, and kept any form that was over 0.04 eV lower with no O–O or metal–metal bond. A wider search can still find lower ones. A sputtered or ALD film isn't made so, and its structure may differ.", "known_errors": "At 34 sites r²SCAN's search was repeated with twice the effort and another seed. Of their 50 lowest barriers, 37 stayed within 0.05 eV. The rest moved by a median of 24%, and three several-fold, mostly as the defect began in another form. At the full cutoff and with opposite finite differences, 12 hops' r²SCAN prefactors moved by 0.08 of a decade (root mean square; 20%), but the harmonic approximation itself wasn't tested. Converged again in cells eight times as large, in r²SCAN at the lower cutoff, 61 barriers moved by 0.10 eV (root mean square; 12% of their mean), and most where the defect rearranges the film widely. Nine more had saddles whose filled level lay over r²SCAN's conduction edge or within 0.3 eV of it, and at least four of those ionised. Even with their electrons kept at the defect, the nine fell by 25% on average (17% in HSE06 at those structures), and two by over 75%. At the same structures, 31 r²SCAN barriers differed in VASP by 0.05 eV (root mean square; 6%). Against the RPA at the same structures, 36 barriers of defects with H were on average 12% lower in r²SCAN, and 7 to 8% in HSE06 and DD-PBE0, while HISS's scattered by 12%. For 24 of bare vacancies, the root mean square difference was 5% in HSE06 and DD-PBE0, 10% in r²SCAN and 14% in HISS. ", "lab_check": "We found no measured barrier or rate that is known to be this defect's, so these values are unchecked. Models of films' anneals and transistors' drift that were built on like calculations have missed their tests against measurements.", "cell": {"atoms": "In24 Ga12 Zn36 O90", "side_Å": 12.71, "film's_density_g/cm³": 6.06}, "site": "cell 5, site 106 (In2GaZn), an O that was chosen at random, apart from its cell's others", "charges": [{"charge": "+2", "start": {"vacant_O_site_in_the_perfect_film,_which_isn't_the_chosen_one": {"its_metals_(and_how_many_O_each_has)": "In at 2.04 Å (4 O), Zn at 2.05 Å (4 O), In at 2.29 Å (6 O), In at 2.33 Å (6 O)", "Bader_charge_e": -1.25, "electron's_potential_energy_over_the_mean_at_O_eV": -0.34}}, "search": "29 relaxations at neighbouring places, 75 NEBs and 82 saddles", "hops": [{"hop": "the vacancy moves", "saddles_on_the_way": 1, "film's_change": {"furthest_move": "O by 1.96 Å", "move_over_0.5_Å": "3 O and 1 Zn", "bonds_broken": "1 In–O, 1 Ga–O and 1 Zn–O", "bonds_made": "1 In–O and 2 Zn–O"}, "saddle": {"its_unstable_mode_moves_most": "O", "moving_O's_metals": "In at 2.05 Å (4 O), In at 2.08 Å (6 O), Zn at 2.34 Å (5 O)", "atoms_within_3.5_Å_of_the_moving_O_xyz": "O 0.00 0.00 0.00; In -1.72 0.22 1.08; In 0.53 -1.99 -0.31; Zn 2.02 1.15 0.29; O 2.53 -0.87 0.35; Zn 0.36 1.18 -2.43; O -1.73 -2.18 -0.17; O 0.94 2.53 1.13; O 2.18 1.04 -1.70; O -2.21 2.09 0.42; In 1.93 -0.90 2.44; O 0.86 -2.67 1.71; O 1.67 -1.94 -2.12; O -1.18 0.83 3.06", "imaginary_wavenumber_cm⁻¹": 91}, "end": {"metals_about_the_emptied_site": "In3Zn"}, "end_over_the_start_eV": {"r²SCAN": 0.02, "HSE06": 0.17, "DD-PBE0": 0.17, "HISS": 0.33, "HSE06, relaxed": 0.18}, "barrier_eV": {"r²SCAN": 0.46, "HSE06": 0.49, "DD-PBE0": 0.5, "HISS": 0.58, "HSE06, relaxed": 0.51}, "barrier's_range_across_methods": {"eV": 0.12, "percent_of_their_mean": 23}, "zero-point_change_eV": -0.04, "rates": {"100 °C": {"prefactor_THz": 48.0, "log10_of_the_rate_per_second": {"r²SCAN": 7.4, "HSE06": 7.0, "DD-PBE0": 6.9, "HISS": 5.9, "HSE06, relaxed": 6.8}, "range_in_decades": 1.6}, "250 °C": {"prefactor_THz": 44.0, "log10_of_the_rate_per_second": {"r²SCAN": 9.2, "HSE06": 8.9, "DD-PBE0": 8.8, "HISS": 8.1, "HSE06, relaxed": 8.7}, "range_in_decades": 1.1}, "400 °C": {"prefactor_THz": 42.0, "log10_of_the_rate_per_second": {"r²SCAN": 10.2, "HSE06": 9.9, "DD-PBE0": 9.9, "HISS": 9.3, "HSE06, relaxed": 9.8}, "range_in_decades": 0.9}}}, {"hop": "the vacancy moves", "saddles_on_the_way": 4, "at_the_highest": "a rearrangement on the way", "film's_change": {"furthest_move": "O by 2.18 Å", "move_over_0.5_Å": "5 O, 3 Zn and 1 In", "bonds_broken": "3 In–O and 4 Zn–O", "bonds_made": "2 In–O and 6 Zn–O"}, "saddle": {"its_unstable_mode_moves_most": "O", "moving_O's_metals": "Zn at 1.96 Å (4 O), In at 2.06 Å (5 O), In at 2.40 Å (6 O)", "atoms_within_3.5_Å_of_the_moving_O_xyz": "O 0.00 0.00 0.00; Zn 0.15 1.74 -0.89; In -0.30 -1.98 -0.48; In 0.64 -0.19 2.30; O 0.16 1.80 2.03; Zn -2.81 0.09 -0.80; O 0.52 -2.60 1.40; O -2.50 -1.67 0.02; Zn 2.74 0.87 -1.28; O -1.28 -0.85 2.76; O 1.98 -0.47 -2.43; O -0.36 1.57 -2.81; In -1.70 2.38 1.39; O 2.00 2.54 -0.50; O -1.00 -1.93 -2.46; Ga -2.75 -0.88 1.73; O -3.12 0.84 1.01; O -0.74 3.40 -0.21; O 2.66 -0.76 2.13", "imaginary_wavenumber_cm⁻¹": 89}, "end": {"metals_about_the_emptied_site": "In2Zn2"}, "end_over_the_start_eV": {"r²SCAN": 0.69, "HSE06": 0.7, "DD-PBE0": 0.71, "HISS": 0.83, "HSE06, relaxed": 0.72}, "barrier_eV": {"r²SCAN": 0.89, "HSE06": 0.96, "DD-PBE0": 0.97, "HISS": 1.12, "HSE06, relaxed": 1.01}, "barrier's_range_across_methods": {"eV": 0.23, "percent_of_their_mean": 23}, "zero-point_change_eV": -0.06, "rates": {"100 °C": {"prefactor_THz": 31.0, "log10_of_the_rate_per_second": {"r²SCAN": 1.4, "HSE06": 0.6, "DD-PBE0": 0.4, "HISS": -1.7, "HSE06, relaxed": -0.1}, "range_in_decades": 3.1}, "250 °C": {"prefactor_THz": 24.0, "log10_of_the_rate_per_second": {"r²SCAN": 4.8, "HSE06": 4.2, "DD-PBE0": 4.0, "HISS": 2.5, "HSE06, relaxed": 3.7}, "range_in_decades": 2.2}, "400 °C": {"prefactor_THz": 22.0, "log10_of_the_rate_per_second": {"r²SCAN": 6.6, "HSE06": 6.2, "DD-PBE0": 6.1, "HISS": 4.9, "HSE06, relaxed": 5.8}, "range_in_decades": 1.7}}}, {"hop": "the vacancy moves", "saddles_on_the_way": 3, "film's_change": {"furthest_move": "O by 1.70 Å", "move_over_0.5_Å": "9 O, 4 Zn, 1 In and 1 Ga", "bonds_broken": "4 In–O and 4 Zn–O", "bonds_made": "6 In–O, 1 Ga–O and 3 Zn–O"}, "saddle": {"its_unstable_mode_moves_most": "O", "moving_O's_metals": "In at 2.06 Å (4 O), Zn at 2.20 Å (4 O), In at 2.36 Å (6 O)", "atoms_within_3.5_Å_of_the_moving_O_xyz": "O 0.00 0.00 0.00; In -1.59 1.29 0.22; Zn -0.84 -0.49 -1.97; In 1.45 0.25 1.84; Zn 0.90 -2.34 0.05; O 0.81 -1.88 1.89; O 2.76 0.47 0.17; In 1.95 0.83 -1.89; O -2.17 1.04 -1.79; O 0.82 2.61 -1.54; O 0.24 0.48 -3.19; O -0.28 0.30 3.21; O -1.67 -2.14 -1.89; Ga -0.90 -1.48 3.03", "imaginary_wavenumber_cm⁻¹": 57}, "end": {"metals_about_the_emptied_site": "InZn2"}, "end_over_the_start_eV": {"r²SCAN": 1.23, "HSE06": 1.32, "DD-PBE0": 1.33, "HISS": 1.45, "HSE06, relaxed": 1.38}, "barrier_eV": {"r²SCAN": 1.39, "HSE06": 1.5, "DD-PBE0": 1.52, "HISS": 1.67, "HSE06, relaxed": 1.58}, "barrier's_range_across_methods": {"eV": 0.28, "percent_of_their_mean": 19}, "zero-point_change_eV": -0.04, "rates": {"100 °C": {"prefactor_THz": 20.0, "log10_of_the_rate_per_second": {"r²SCAN": -5.5, "HSE06": -7.0, "DD-PBE0": -7.2, "HISS": -9.3, "HSE06, relaxed": -8.0}, "range_in_decades": 3.8}, "250 °C": {"prefactor_THz": 17.0, "log10_of_the_rate_per_second": {"r²SCAN": -0.2, "HSE06": -1.3, "DD-PBE0": -1.4, "HISS": -2.9, "HSE06, relaxed": -2.0}, "range_in_decades": 2.7}, "400 °C": {"prefactor_THz": 16.0, "log10_of_the_rate_per_second": {"r²SCAN": 2.8, "HSE06": 1.9, "DD-PBE0": 1.8, "HISS": 0.7, "HSE06, relaxed": 1.4}, "range_in_decades": 2.1}}}]}, {"charge": "0", "start": {"vacant_O_site_in_the_perfect_film": {"its_metals_(and_how_many_O_each_has)": "Ga at 1.87 Å (5 O), In at 2.14 Å (6 O), Zn at 2.22 Å (5 O), In at 2.25 Å (6 O)", "Bader_charge_e": -1.32, "electron's_potential_energy_over_the_mean_at_O_eV": -0.01}, "trapped_electrons": {"of_the_highest_filled_level": "Ga with 3 O has 21% (and gains 0.66 e), In with 4 O has 16% (and gains 0.42 e)", "closest_of_those_metals": "Ga–In at 2.72 Å, against 4.22 in the perfect film"}}, "search": "13 relaxations at neighbouring places, 12 NEBs and 13 saddles", "ionising": "It can give electrons to the conduction band. In r²SCAN the lowest such way found has its top 0.55 eV over the start. That is only an upper bound, and has no rate, since the band lies well over its true edge at this k-point. That way is lower than any hop that was found at this charge, so in r²SCAN it would probably ionise first.", "hops": [{"hop": "the vacancy moves", "saddles_on_the_way": 1, "film's_change": {"furthest_move": "O by 2.73 Å", "move_over_0.5_Å": "1 O, 2 Zn, 1 Ga and 1 In", "bonds_broken": "1 In–O, 1 Ga–O and 2 Zn–O", "bonds_made": "2 In–O and 2 Zn–O"}, "saddle": {"its_unstable_mode_moves_most": "O", "moving_O's_metals": "Ga at 1.89 Å (3 O), In at 2.24 Å (6 O), Zn at 2.38 Å (5 O)", "atoms_within_3.5_Å_of_the_moving_O_xyz": "O 0.00 0.00 0.00; Ga 0.19 1.59 -0.99; In 1.22 -1.44 1.21; Zn -1.30 0.27 1.98; In -0.12 -1.51 -2.21; O 1.52 -2.02 -1.07; O 2.01 1.10 -1.72; O -0.66 -1.54 2.35; O -1.96 1.80 1.12; Zn 2.88 -0.52 -1.08; O 0.89 3.04 0.04; Zn -3.11 1.23 -0.19; O 3.26 -0.83 0.85", "imaginary_wavenumber_cm⁻¹": 122}, "end": {"trapped_electrons": {"of_the_highest_filled_level": "Ga with 3 O has 26% (and gains 0.81 e), In with 4 O has 12% (and gains 0.36 e)", "closest_of_those_metals": "Ga–In at 2.87 Å, against 3.35 in the perfect film"}, "metals_about_the_emptied_site": "InGaZn"}, "end_over_the_start_eV": {"r²SCAN": -0.36, "HSE06": -0.31, "DD-PBE0": -0.31, "HISS": -0.34, "HSE06, relaxed": -0.32}, "barrier_eV": {"r²SCAN": 0.88, "HSE06": 0.99, "DD-PBE0": 1.01, "HISS": 1.13, "HSE06, relaxed": 1.0}, "barrier's_range_across_methods": {"eV": 0.25, "percent_of_their_mean": 25}, "zero-point_change_eV": -0.05, "rates": {"100 °C": {"prefactor_THz": 370.0, "log10_of_the_rate_per_second": {"r²SCAN": 2.7, "HSE06": 1.2, "DD-PBE0": 0.9, "HISS": -0.7, "HSE06, relaxed": 1.1}, "range_in_decades": 3.4}, "250 °C": {"prefactor_THz": 330.0, "log10_of_the_rate_per_second": {"r²SCAN": 6.0, "HSE06": 5.0, "DD-PBE0": 4.8, "HISS": 3.6, "HSE06, relaxed": 4.9}, "range_in_decades": 2.4}, "400 °C": {"prefactor_THz": 320.0, "log10_of_the_rate_per_second": {"r²SCAN": 7.9, "HSE06": 7.1, "DD-PBE0": 7.0, "HISS": 6.0, "HSE06, relaxed": 7.0}, "range_in_decades": 1.9}}}]}], "note_on_the_runs": "A run of rough relaxations has up to four, with the time of all and the steps of the longest.", "run_times": ["rough r²SCAN relaxations of a search, in our DFT code, 11 runs (161 atoms): 28 to 307 s each on 8 vCPUs (AMD EPYC).", "rough r²SCAN bands, with their saddles and descents, in our DFT code, 81 runs (161 atoms): 183 to 3,346 s each on 8 vCPUs (AMD EPYC, Intel Xeon).", "rough r²SCAN relaxations of a search, in our DFT code, 3 runs (161 atoms): 364 to 682 s each on 4 vCPUs (AMD EPYC, Intel Xeon).", "rough r²SCAN bands, with their saddles and descents, in our DFT code, 6 runs (161 atoms): 245 to 3,992 s each on 4 vCPUs (AMD EPYC, Intel Xeon).", "r²SCAN saddle search and single point, in our DFT code, 5 runs (161 atoms): 170 to 1,046 s each on 8 vCPUs (AMD EPYC, Intel Xeon).", "single points in HSE06, DD-PBE0, HISS, with the search for lower states, in our DFT code, 8 runs (161 atoms): 40 to 51 s each on one H100.", "HSE06 saddle search and single point, in our DFT code, 4 runs (161 atoms): 32 to 37 s each on one H100.", "r²SCAN relaxation and single point, in our DFT code, 4 runs (161 atoms): 216 to 644 s each on 8 vCPUs (Intel Xeon).", "HSE06 relaxation and single point, in our DFT code, 4 runs (161 atoms): 24 to 35 s each on one H100.", "the whole cell's rough r²SCAN force constants, by finite differences, in our DFT code, 6 runs (161 atoms): 178 to 207 s each on one H100."]}